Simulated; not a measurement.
{"property": "how strain changes a point defect's energies", "host": "3C-SiC", "formula": "SiC", "defect": "a vacancy of Si", "symbol": "v_Si", "method": "Plane-wave PAW DFT, in a supercell of 256 sites with one k-point away from Γ, Gaussian smearing of 0.01 eV and no symmetry, at 0 K and without vibrations, dispersion or spin–orbit coupling. Each charge starts from its own lowest site, structure and spin, which a search of many sites, rebonded shapes and random moves had found in r²SCAN and HSE06, without strain and with an older build. Other low shapes or spins were tried again here, and any that came lower was taken. HSE06 relaxed the atoms to 0.005 eV/Å without strain, and to 0.01 at each strain of the series. DD-r²SCAN and r²SCAN each moved the atoms again, without strain. Each method has its own lattice and elastic constants, and its cutoff's middle is 390 eV in HSE06, 450 eV in DD-r²SCAN and 450 eV in r²SCAN. DD-r²SCAN is a dielectric-dependent global hybrid on r²SCAN, whose 15.3% of exact exchange is the inverse of r²SCAN's optical permittivity. G₀W₀ gives only the slope of the host's gap, on r²SCAN's orbitals and lattice and among 6×6×6 k-points. Each relaxed cell was searched for lower electronic states, with an open shell's net spin held. A strained one starts from the unstrained structure and magnetic order, so another form may come lower under strain. Dipoles come from the stress less the perfect supercell's, averaged over the defect's own symmetry. Charged formation energies have Kumagai and Oba's correction, with r²SCAN's static permittivity and its slope in the strain. Their dipoles take the band edge's own slope, in place of the program's estimated offset.", "known_error": "Against measurements, and as a share of their mean size, HSE06 missed the volumes of 12 dopants in Si, Ge, GaAs and diamond by 20% on average, the pressure shifts of 16 levels in Si, Ge, GaAs and InP by 19%, and the traceless dipoles of 6 defects in Si and diamond by 26%, with every clear sign right. Most of those levels' shifts are largely the band's own. No other host was checked, and so no oxide or nitride.", "definitions": "Strain and stress are positive in tension. The conventional cell's a lies along x and its b in the plane of x and y, and tensors are listed as xx, yy, zz, yz, xz and xy. The elastic dipole is minus the formation energy's slope in the strain, with the atoms' chemical potentials fixed. The relaxation volume is that energy's slope in the pressure, where 1 Å³ is 6.24 meV/GPa. It's the crystal's change of volume at a fixed number of sites. An atom's listed neighbours are only its nearest, and may leave out bonds that are over about a tenth longer. So these volumes and the series leave out the new site that a vacancy's atom may take elsewhere, which its formation volume and enthalpy would include. A charged defect's values depend on where its electrons go, and have the Fermi level tied to the valence band's top unless they name the conduction band. Where a strain splits either edge, dipoles and slopes take its mean, while the series takes the highest valence state and the lowest conduction one. Under biaxial strain the crystal is a film on the named plane with a free face, and under uniaxial stress a bar along the named direction with free sides, both by linear elasticity. Slopes are for the printed orientation under each equivalent plane or direction. The series takes at each sign the one that lowers the energy most, as if the defect could turn. Each charge is oriented and turned by itself, so the difference of two charges' printed slopes needn't be a level's.", "notes": ["At the charge +1: The search met a lower arrangement of the same atoms, as another defect or with the host rebuilt, so this one is only metastable.", "At the charge 0: Another spin lay close in the search, so the spin is uncertain."], "host_crystal": {"space_group": "F-43m", "a_b_c_Å": {"HSE06": [4.349, 4.349, 4.349], "DD-r²SCAN": [4.344, 4.344, 4.344], "r²SCAN": [4.357, 4.357, 4.357]}, "volume_per_atom_Å3": {"HSE06": 10.28, "DD-r²SCAN": 10.25, "r²SCAN": 10.34}, "bulk_modulus_GPa": {"HSE06": 232, "DD-r²SCAN": 235, "r²SCAN": 226}, "elastic_constants_in_HSE06_GPa": {"C11": 416, "C12": 140, "C44": 259}, "band_gap_eV": {"HSE06": 2.22, "DD-r²SCAN": 2.6, "r²SCAN": 1.72}, "gap_under_pressure_meV_per_GPa": {"HSE06": -2.6, "DD-r²SCAN": -1.9, "r²SCAN": -2.8, "G₀W₀": -0.7}, "dipole_to_add_per_unit_charge_for_the_conduction_band_in_HSE06_eV": [-0.6, -0.6, -0.6, 0.0, 0.0, 0.0]}, "states": [{"charge": 1, "net_spin_μB": 1, "structure_in_HSE06": {"point_group_within_0.04_Å": "m", "in_words": "A site of Si, which in the perfect crystal has 4 neighbours at a mean 1.88 Å, is empty, with 4 C at 2.08 to 2.17 Å from its middle. The largest moments, in μB, are 0.54 on C, 0.54 on C, -0.38 on C and -0.12 on C.", "nearest_atoms_Å": ["C -1.19 -1.20 1.20", "C -1.19 1.20 -1.21", "C 1.20 -1.20 -1.20", "C 1.25 1.25 1.25"]}, "elastic_dipole_eV": {"HSE06": [4.4, 5.3, 5.3, -2.4, 0.0, 0.0], "DD-r²SCAN": [4.7, 5.2, 5.2, -2.8, 0.0, 0.0], "r²SCAN": [4.1, 4.9, 4.9, -2.8, 0.0, 0.0]}, "relaxation_volume_Å3": {"HSE06": 3.4, "DD-r²SCAN": 3.4, "r²SCAN": 3.3}, "relaxation_volume_with_the_Fermi_level_at_the_conduction_band_Å3": {"HSE06": 3.0, "DD-r²SCAN": 3.1, "r²SCAN": 2.8}, "slopes_of_the_formation_energy": {"meV_per_%_of_biaxial_strain": {"(0 0 1), (0 1 0)": {"HSE06": -61, "DD-r²SCAN": -65, "r²SCAN": -58}, "(1 0 0)": {"HSE06": -77, "DD-r²SCAN": -73, "r²SCAN": -72}}, "meV_per_%_of_strain_under_uniaxial_stress": {"[1 1 0], [1 -1 0], [1 0 -1], [1 0 1]": {"HSE06": -32, "DD-r²SCAN": -35, "r²SCAN": -31}, "[0 1 1]": {"HSE06": -18, "DD-r²SCAN": -13, "r²SCAN": -12}, "[0 1 -1]": {"HSE06": -63, "DD-r²SCAN": -65, "r²SCAN": -65}}}}, {"charge": 0, "net_spin_μB": 0, "structure_in_HSE06": {"point_group_within_0.04_Å": "-42m", "in_words": "A site of Si, which in the perfect crystal has 4 neighbours at a mean 1.88 Å, is empty, with 4 C at 2.08 Å from its middle. The largest moments, in μB, are -0.55 on C, 0.55 on C, 0.55 on C and -0.55 on C.", "nearest_atoms_Å": ["C 1.19 1.21 1.21", "C -1.19 -1.21 1.21", "C -1.19 1.21 -1.21", "C 1.19 -1.21 -1.21"]}, "elastic_dipole_eV": {"HSE06": [3.8, 6.1, 6.1, 0.0, 0.0, 0.0], "DD-r²SCAN": [3.8, 6.1, 6.1, 0.0, 0.0, 0.0], "r²SCAN": [3.1, 5.6, 5.6, 0.0, 0.0, 0.0]}, "relaxation_volume_Å3": {"HSE06": 3.7, "DD-r²SCAN": 3.6, "r²SCAN": 3.4}, "slopes_of_the_formation_energy": {"meV_per_%_of_biaxial_strain": {"(0 0 1), (0 1 0)": {"HSE06": -58, "DD-r²SCAN": -59, "r²SCAN": -51}, "(1 0 0)": {"HSE06": -96, "DD-r²SCAN": -96, "r²SCAN": -91}}, "meV_per_%_of_strain_under_uniaxial_stress": {"[1 1 0], [1 -1 0], [1 0 -1], [1 0 1]": {"HSE06": -31, "DD-r²SCAN": -31, "r²SCAN": -27}, "[0 1 1], [0 1 -1]": {"HSE06": -51, "DD-r²SCAN": -51, "r²SCAN": -49}}}}, {"charge": -1, "net_spin_μB": 3, "structure_in_HSE06": {"point_group_within_0.04_Å": "-43m", "in_words": "A site of Si, which in the perfect crystal has 4 neighbours at a mean 1.88 Å, is empty, with 4 C at 2.04 Å from its middle. The largest moments, in μB, are 0.49 on C, 0.49 on C, 0.49 on C and 0.49 on C.", "nearest_atoms_Å": ["C 1.18 -1.18 -1.18", "C -1.18 -1.18 1.18", "C 1.18 1.18 1.18", "C -1.18 1.18 -1.18"]}, "elastic_dipole_eV": {"HSE06": [3.6, 3.6, 3.6, 0.0, 0.0, 0.0], "DD-r²SCAN": [3.7, 3.7, 3.7, 0.0, 0.0, 0.0], "r²SCAN": [3.5, 3.5, 3.5, 0.0, 0.0, 0.0]}, "relaxation_volume_Å3": {"HSE06": 2.5, "DD-r²SCAN": 2.5, "r²SCAN": 2.5}, "relaxation_volume_with_the_Fermi_level_at_the_conduction_band_Å3": {"HSE06": 2.9, "DD-r²SCAN": 2.8, "r²SCAN": 2.9}, "slopes_of_the_formation_energy": {"meV_per_%_of_biaxial_strain": {"(0 0 1), (0 1 0), (1 0 0)": {"HSE06": -48, "DD-r²SCAN": -50, "r²SCAN": -47}}, "meV_per_%_of_strain_under_uniaxial_stress": {"[1 1 0], [1 -1 0], [1 0 -1], [0 1 1], [0 1 -1], [1 0 1]": {"HSE06": -25, "DD-r²SCAN": -26, "r²SCAN": -25}}}}], "levels": [{"transition": "(+1/0)", "notes": ["In r²SCAN it lies outside the gap."], "above_the_valence_band_eV": {"HSE06": 0.09, "DD-r²SCAN": 0.1, "r²SCAN": -0.1}, "growth_of_its_distance_from_the_valence_band_meV_per_GPa": {"HSE06": 1, "DD-r²SCAN": 1, "r²SCAN": 1}, "growth_of_its_distance_from_the_conduction_band_meV_per_GPa": {"HSE06": -4, "DD-r²SCAN": -3, "r²SCAN": -3}}, {"transition": "(0/-1)", "above_the_valence_band_eV": {"HSE06": 1.38, "DD-r²SCAN": 1.58, "r²SCAN": 0.99}, "growth_of_its_distance_from_the_valence_band_meV_per_GPa": {"HSE06": -7, "DD-r²SCAN": -7, "r²SCAN": -6}, "growth_of_its_distance_from_the_conduction_band_meV_per_GPa": {"HSE06": 5, "DD-r²SCAN": 5, "r²SCAN": 3}}], "agreement_of_the_methods": "Each of the defect's volumes and slopes has 3 methods. Of the 18 that aren't close to zero, they agree on every sign, and their range is a median 7% of the largest size. They agree on the order of the charges' volumes.", "series_in_HSE06": {"hydrostatic_pressure": {"volume_change_%": [-1.5, 0.0, 1.5], "pressure_GPa": [3.59, 0.0, -3.38], "band_gap_eV": [2.214, 2.224, 2.232], "charge_+1": {"change_in_formation_energy_meV": [68, 0, -81], "the_same_at_the_conduction_band_meV": [59, 0, -73], "mean_distance_from_an_empty_site_of_Si_to_its_neighbours_Å": [2.07, 2.1, 2.129]}, "charge_0": {"change_in_formation_energy_meV": [73, 0, -86], "mean_distance_from_an_empty_site_of_Si_to_its_neighbours_Å": [2.053, 2.082, 2.109]}, "charge_-1": {"change_in_formation_energy_meV": [48, 0, -61], "mean_distance_from_an_empty_site_of_Si_to_its_neighbours_Å": [2.012, 2.04, 2.067]}, "(+1/0)_above_the_valence_band_eV": [0.093, 0.088, 0.083], "(0/-1)_above_the_valence_band_eV": [1.355, 1.38, 1.406]}, "biaxial_strain_on_(0 0 1)_unless_another_is_named": {"strain_%": [-2.0, -1.0, 0.0, 1.0, 2.0], "stress_GPa": [-9.89, -4.78, 0.0, 4.47, 8.65], "volume_change_per_unit_strain": 1.33, "band_gap_eV": [2.02, 2.123, 2.224, 2.052, 1.89], "rise_of_the_valence_top_beyond_its_mean_slope_meV": [89, 42, 0, 77, 153], "what_spin–orbit_coupling_would_add_to_that_rise_meV": [-1, -1, 0, -5, -6], "charge_+1": {"plane": ["(0 0 1)", "(0 0 1)", null, "(1 0 0)", "(1 0 0)"], "change_in_formation_energy_meV": [116, 81, 0, -18, -70], "the_same_at_the_conduction_band_meV": [-88, -20, 0, -189, -404], "mean_distance_from_an_empty_site_of_Si_to_its_neighbours_Å": [2.043, 2.073, 2.1, 2.126, 2.15]}, "charge_0": {"plane": ["(0 0 1)", "(0 0 1)", null, "(1 0 0)", "(1 0 0)"], "change_in_formation_energy_meV": [33, 38, 0, -108, -239], "mean_distance_from_an_empty_site_of_Si_to_its_neighbours_Å": [2.027, 2.055, 2.082, 2.104, 2.126]}, "charge_-1": {"change_in_formation_energy_meV": [-56, -9, 0, -139, -303], "mean_distance_from_an_empty_site_of_Si_to_its_neighbours_Å": [1.991, 2.015, 2.04, 2.064, 2.088]}, "(+1/0)_above_the_valence_band_eV": [0.004, 0.045, 0.088, -0.003, -0.082], "notes": ["At +1% and +2%, (+1/0) lies in the valence band, so the charge +1 isn't stable in the gap there, though the supercell holds it."], "(0/-1)_above_the_valence_band_eV": [1.292, 1.333, 1.38, 1.349, 1.317]}, "uniaxial_stress_along_[1 1 0]_unless_another_is_named": {"strain_%": [-1.0, 0.0, 1.0], "stress_GPa": [-5.02, 0.0, 4.76], "volume_change_per_unit_strain": 0.7, "band_gap_eV": [2.122, 2.224, 2.128], "rise_of_the_valence_top_beyond_its_mean_slope_meV": [70, 0, 40], "what_spin–orbit_coupling_would_add_to_that_rise_meV": [-6, 0, -4], "charge_+1": {"direction": ["[0 1 1]", null, "[0 1 -1]"], "change_in_formation_energy_meV": [72, 0, -29], "the_same_at_the_conduction_band_meV": [-29, 0, -125], "mean_distance_from_an_empty_site_of_Si_to_its_neighbours_Å": [2.084, 2.1, 2.111]}, "charge_0": {"direction": ["[1 1 0]", null, "[0 1 1]"], "change_in_formation_energy_meV": [20, 0, -58], "mean_distance_from_an_empty_site_of_Si_to_its_neighbours_Å": [2.068, 2.082, 2.093]}, "charge_-1": {"change_in_formation_energy_meV": [-53, 0, -74], "mean_distance_from_an_empty_site_of_Si_to_its_neighbours_Å": [2.027, 2.04, 2.053]}, "(+1/0)_above_the_valence_band_eV": [0.035, 0.088, 0.059], "(0/-1)_above_the_valence_band_eV": [1.308, 1.38, 1.365]}}, "run_times": ["HSE06 relaxation and search for lower states of the perfect supercell, in the DFT code (256 atoms): 32 s on one H200.", "HSE06 relaxation and search for lower states, in the DFT code, 3 runs (255 atoms): 28 to 51 s each on one H200.", "HSE06 relaxations and searches for lower states under strain of the perfect supercell, in the DFT code, 5 runs (256 atoms): 38 to 83 s each on one H200.", "HSE06 relaxations and searches for lower states under strain, in the DFT code, 3 runs (255 atoms): 129 to 176 s each on one H200.", "r²SCAN relaxation and search for lower states of the perfect supercell, in the DFT code (256 atoms): 128 s on 8 vCPUs (AMD EPYC).", "r²SCAN relaxation, in the DFT code, 2 runs (255 atoms): 147 to 219 s each on 8 vCPUs (Intel Xeon).", "HSE06 relaxation, in the DFT code, 2 runs (255 atoms): 13 to 17 s each on one H200.", "HSE06 relaxations and searches for lower states under strain of the perfect supercell, in the DFT code (256 atoms): 48 s on one H100.", "DD-r²SCAN relaxation and search for lower states of the perfect supercell, in the DFT code (256 atoms): 35 s on one H200.", "DD-r²SCAN relaxation and search for lower states, in the DFT code, 3 runs (255 atoms): 36 to 80 s each on one H200.", "r²SCAN relaxation and search for lower states, in the DFT code, 3 runs (255 atoms): 349 to 385 s each on 8 vCPUs (AMD EPYC, Intel Xeon)."]}